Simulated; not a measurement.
{"property": "segregation of a dopant, solute or vacancy to a planar fault", "host": "Au", "host_structure": "fcc", "fault": "top of the slip by 1/6[1 1 -2] on (1 1 1)", "guest": "a vacancy of Au", "series": ["Guests on sites of Au at the top of the slip by 1/6[1 1 -2] on (1 1 1) in fcc Au"], "definition": "A segregation energy is that of the cell with the guest at a site, less that with it at the reference, 10.8 Å from the fault's middle. A negative one means that the fault binds the guest. The crystal has slipped by 0.55 of the vector, where its energy is highest, so a negative one lowers the barrier to slip.", "method": "r²SCAN, with plane waves and PAW, in a fixed periodic cell of 108 sites, in which the faults lie 22 Å apart and the guest 10.1 Å from its images. The learned potential PET-MAD, which knows no charge, relaxed 15 starts, with the guest or its neighbours pushed off each site. r²SCAN relaxed every atom, from each ideal site, keeping each start's symmetry, with each atomic plane's centre held sideways. The plane waves faded out smoothly about a cutoff of 420 eV, with Gaussian smearing of 0.2 eV, and energies are taken to zero width. It was relaxed on 4×4×1 k-points, and its energy is on 6×6×2. The DFT code's search for lower electronic states ran on each final structure, on the coarser mesh, and included magnetic ones. PBEsol and RPBE repeated the main sites as single points on r²SCAN's structures, at 330 and 330 eV. The structures were scaled by 0.990 for PBEsol and 1.018 for RPBE, which brings the pure host to that functional's own volume. There is no spin–orbit coupling, and no vibration or temperature. Neighbours are listed out to 3.56 Å, or to 1.22 times the nearest one's distance if that is more.", "known_errors": "These segregation energies haven't been checked against measurements. Wider or longer cells, or denser k-meshes, moved the energies of ten substitutional solutes in nonmagnetic elemental metals by 0.005 eV (5%) on average, and at most by 0.02. Larger cells weren't tried in compounds. A search with three times the starts and no symmetry changed one of 13 cases drawn at random, none of them an interstitial, by over 0.01 eV. That was Ni in TiN, by 0.06, which can leave its site in several directions. A metal's expansion is an estimate, corrected by the finer mesh's stress and a guessed stiffness, and can differ by 0.05 Å from its relaxed structure's.", "segregation_energy_on_the_site_nearest_the_fault's_middle_eV": {"r2SCAN": 0.092, "PBEsol": 0.103, "RPBE": 0.071}, "agreement": "The methods agree on the sign. They span 0.032, or 36% of their mean size.", "lowest_site_near_the_fault": {"height_ang": -6.0, "segregation_energy_eV": {"r2SCAN": 0.004, "PBEsol": 0.009, "RPBE": 0.002}}, "sites": [{"height_ang": -1.23, "segregation_energy_eV": {"r2SCAN": 0.092, "PBEsol": 0.103, "RPBE": 0.071}, "r2SCAN": {"without_the_guest": {"neighbours_ang": "2 Au at 2.857, 6 Au at 2.916, 3 Au at 2.924, 1 Au at 3.462", "bader_charge_e": 0.0}, "neighbours_ang": "2 Au at 2.746, 1 Au at 2.835, 4 Au at 2.846, 2 Au at 2.864, 2 Au at 2.888, 1 Au at 3.437", "segregation_on_the_coarser_mesh_eV": 0.082}}, {"height_ang": -3.62, "segregation_energy_eV": {"r2SCAN": 0.022, "PBEsol": 0.03, "RPBE": 0.016}, "r2SCAN": {"without_the_guest": {"neighbours_ang": "9 Au at 2.916, 3 Au at 2.924", "bader_charge_e": 0.0}, "neighbours_ang": "3 Au at 2.850, 8 Au at 2.860, 1 Au at 2.865", "segregation_on_the_coarser_mesh_eV": 0.015}}, {"height_ang": -6.0, "segregation_energy_eV": {"r2SCAN": 0.004, "PBEsol": 0.009, "RPBE": 0.002}, "r2SCAN": {"without_the_guest": {"neighbours_ang": "12 Au at 2.916", "bader_charge_e": 0.0}, "neighbours_ang": "6 Au at 2.851, 6 Au at 2.860", "segregation_on_the_coarser_mesh_eV": 0.002}}, {"height_ang": -8.38, "segregation_energy_eV": {"r2SCAN": 0.002}, "r2SCAN": {"without_the_guest": {"neighbours_ang": "12 Au at 2.916", "bader_charge_e": 0.0}, "neighbours_ang": "6 Au at 2.851, 6 Au at 2.860", "segregation_on_the_coarser_mesh_eV": -0.002}}, {"height_ang": -10.76, "role": "the reference", "stands_at_eV": 0.0, "r2SCAN": {"without_the_guest": {"neighbours_ang": "12 Au at 2.917", "bader_charge_e": 0.0}, "neighbours_ang": "6 Au at 2.851, 6 Au at 2.860"}}], "relaxation_volume_at_the_reference_from_the_cell's_pressure_r2SCAN_ang3": -7.0, "clean_fault_r2SCAN": {"energy_mJ_per_m2": 76.1, "expansion_along_the_normal_ang": 0.09, "volume_for_each_site_ang3": 17.62}, "perfect_crystal_r2SCAN": {"space_group": "Fm-3m (225)", "unstrained_cell_to_which_the_indices_refer": {"a_ang": 4.124, "b_ang": 4.124, "c_ang": 4.124, "alpha": 90.0, "beta": 90.0, "gamma": 90.0}, "bulk_modulus_at_fixed_shape_and_sites_GPa": 154}, "structures_r2SCAN": {"about": "The atoms are those nearest the guest, in Å from it, with z along the fault's normal.", "cell_ang": [[8.749, -5.051, 0.0], [0.0, 10.103, 0.0], [0.802, 0.463, 21.524]], "at_a_height_of_-1.23_ang": ["Au 0.790 -1.189 2.345", "Au -0.636 1.279 2.345", "Au -1.422 -0.821 -2.311", "Au 1.412 2.470 0.008", "Au 2.845 -0.012 0.008", "Au -1.409 -2.473 0.008", "Au -2.847 0.017 0.008", "Au 1.434 -0.824 -2.338", "Au 0.003 1.654 -2.338", "Au 1.445 -2.500 -0.019", "Au -1.443 2.502 -0.019", "Au -2.098 -1.211 2.438", "Au 2.246 1.297 2.444", "Au 2.908 1.679 -2.358", "Au -0.003 -3.358 -2.378", "Au -2.910 1.677 -2.378", "Au -0.653 -3.738 2.442", "Au -3.565 1.304 2.442", "Au 3.713 -1.222 2.439", "Au 0.798 3.826 2.439", "Au -0.642 -0.370 4.797", "Au 2.251 -3.738 2.432", "Au -2.112 3.819 2.432", "Au -0.001 -1.677 -4.740", "Au -1.453 0.838 -4.740", "Au 1.457 0.842 -4.743", "Au -4.363 -0.844 -2.369", "Au -2.912 -3.356 -2.369", "Au -4.370 -2.522 0.012", "Au -0.001 5.051 -0.004"], "at_the_reference": ["Au 1.428 0.825 2.324", "Au -1.428 -0.825 -2.324", "Au 0.000 -1.649 2.326", "Au 1.428 -0.825 -2.326", "Au -1.428 0.825 2.326", "Au 0.000 1.649 -2.326", "Au 1.429 -2.476 0.000", "Au -1.429 2.476 0.000", "Au 1.430 2.477 0.000", "Au 2.861 0.000 0.000", "Au -1.430 -2.477 0.000", "Au -2.861 0.000 0.000", "Au 0.000 -3.356 -2.363", "Au 2.906 -1.678 2.363", "Au -2.906 1.678 -2.363", "Au 0.000 3.356 2.363", "Au 2.907 1.678 -2.364", "Au -2.907 -1.678 2.364", "Au 1.454 0.839 -4.737", "Au -1.454 -0.839 4.737", "Au 1.454 -0.840 4.737", "Au 0.000 -1.679 -4.737", "Au 0.000 1.679 4.737", "Au -1.454 0.840 -4.737", "Au 2.912 3.361 2.366", "Au -4.366 -0.841 -2.366", "Au 4.366 0.841 2.366", "Au -2.912 -3.361 -2.366", "Au 1.454 -4.202 2.366", "Au 2.912 -3.360 -2.366"]}, "run_times": ["r²SCAN relaxation of the perfect crystal, in the DFT code (1 atoms): 12 s on 8 vCPUs (AMD EPYC).", "r²SCAN single points of the perfect crystal, in the DFT code (9 atoms): 137 s on 8 vCPUs (AMD EPYC).", "r²SCAN relaxations and single points along a slip, in the DFT code, 2 runs (9 atoms): 99 to 1,285 s each on 16 vCPUs (AMD EPYC).", "a search of a guest's sites and forms on the learned potential PET-MAD (108 atoms): 27 s on 16 vCPUs (Intel Xeon).", "r²SCAN runs of the wide cell without a guest, in the DFT code, 2 runs (108 atoms): 112 to 742 s each on 16 vCPUs (AMD EPYC, Intel Xeon).", "r²SCAN relaxation and single point of a guest at one site, in the DFT code, 5 runs (107 atoms): 1,467 to 2,072 s each on 16 vCPUs (AMD EPYC 9755, Intel Xeon, Intel Xeon 6975P-C).", "PBEsol search for the perfect crystal's volume, in the DFT code (1 atoms): 5 s on 8 vCPUs (AMD EPYC).", "PBEsol single points on r²SCAN's structures, in the DFT code, 4 runs (107 atoms): 288 to 827 s each on 16 vCPUs (AMD EPYC 9755, Intel Xeon).", "RPBE search for the perfect crystal's volume, in the DFT code (1 atoms): 5 s on 8 vCPUs (AMD EPYC).", "RPBE single points on r²SCAN's structures, in the DFT code, 4 runs (107 atoms): 498 to 612 s each on 16 vCPUs (AMD EPYC, AMD EPYC 9755, Intel Xeon)."]}